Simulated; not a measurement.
{"formula": "NaCm(SO4)2", "space_group": "P-1", "property": "Bader charges", "method": {"name": "r²SCAN, with Bader's analysis of the density", "program": "our DFT code", "known_error": "In our tests on over 100 crystals, our DFT code's and VASP's mean charges of an element differed by 0.01 e in the median, and by about 0.3 e at most, in perchlorates, where our DFT code's match a calculation with all the electrons."}, "notes": ["A Bader charge is not an oxidation state: in a salt it's usually smaller, and in an alloy it also counts how the atoms share the space.", "Our own script averages the atoms' charges, and gives any maximum of the density on a bond between two like atoms of a non-metal or metalloid to those atoms.", "The values leave out spin–orbit coupling.", "The remaining notes are on the crystal's structure and ground state.", "Nearly all the compounds of Cm from which the hull is built are copies of like elements' compounds, so a missing competing phase is likelier than usual.", "The gap in r²SCAN is typically 20 to 30% too narrow, by our tests.", "With spin–orbit coupling a gap in r²SCAN is usually too narrow, so it needn't be nearer the real one than the gap without.", "r²SCAN can choose the wrong magnetic order, or give one to a crystal that really has none."], "caution": "The crystal's structure or ground state is in some doubt; see the notes after the results.", "values": {"mean_charges_e": {"Na": 0.92, "Cm": 2.31, "S": 4.09, "O": -1.43}, "mean_basin_volumes_Å3": {"Na": 9.1, "Cm": 16.3, "S": 3.4, "O": 15.0}}, "structure": {"cell": {"a": 6.307, "b": 6.922, "c": 7.102, "alpha": 99.13, "beta": 96.22, "gamma": 90.67}, "sites": [["Na", "2i", 0.0598, 0.1929, 0.2864], ["Cm", "2i", 0.3615, 0.6949, 0.2045], ["S", "2i", 0.1321, 0.3171, 0.7855], ["S", "2i", 0.4362, 0.7868, 0.7141], ["O", "2i", 0.0017, 0.16, 0.8413], ["O", "2i", 0.0178, 0.5267, 0.2489], ["O", "2i", 0.2465, 0.2445, 0.6199], ["O", "2i", 0.2863, 0.7917, 0.5392], ["O", "2i", 0.303, 0.3925, 0.9443], ["O", "2i", 0.3108, 0.7941, 0.8789], ["O", "2i", 0.4106, 0.0442, 0.2538], ["O", "2i", 0.4394, 0.3923, 0.3125]], "relaxed_in": "r²SCAN", "starting_structure": "a guess, made by putting other elements into another crystal's structure, with its cell estimated from like compounds, by learned potentials and a fit to DFT's volumes"}, "ground_state": {"method": "r²SCAN", "program": "our DFT code", "energy_above_hull_meV_per_atom": 0, "magnetic_order": "antiferromagnetic", "kind_of_order_is_decided_in_this_method": false}, "notes_on_the_results": {"notes": ["The remaining notes are on the crystal's structure and ground state.", "The magnetic order is undecided, since the lowest states are too close to rank with confidence.", "The gap depends on the order: in r²SCAN and on the same k-points, another state, with a net moment of 7.0 μB per formula unit, has a gap that is 0.17 eV narrower."]}, "run_times": {"this_property": ["Our DFT code, r²SCAN single point with Bader charges (24 atoms, 144 k-points, spin-polarised): 1.7 min on 16 vCPUs (Intel Xeon)."]}}